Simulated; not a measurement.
{"formula": "Na4AgTeO6", "space_group": "C2/c", "property": "band gap", "method": {"name": "HSE06, without phonons or spin–orbit coupling, but for the values that name the coupling", "program": "dft", "known_error": "We have no test on such magnets, and in our tests on 44 magnetic insulators of 3d metals HSE06 missed the measured gap by 0.7 eV on average."}, "notes": ["The least direct gap is taken within one spin.", "HSE06's band edges were sought on its k-mesh, at points where the ground state's bands lie at or near their edges, and where its own levels pointed to a narrower gap. So a place that symmetry doesn't fix is usually taken from those bands, and is only rough.", "That is with the moments along c, and is only an estimate, since a magnet's band edges may be other states in the two methods.", "Coordinates of k are in the reciprocal axes of the conventional cell.", "The remaining notes are on the crystal's structure and ground state.", "r²SCAN can choose the wrong magnetic order, or give one to a crystal that really has none."], "caution": "The crystal's structure or ground state is in some doubt; see the notes after the results.", "values": {"band_gap_eV": 1.96, "gap_type": "between opposite spins", "valence_top_at": "zone-boundary point k = (0.5, 0.5, −0.5)", "conduction_bottom_at": "near k = (0.4, 0, −0.5)", "least_direct_gap_eV": 2.75, "least_direct_gap_at": "near k = (0.32, 0.98, −0.31)", "band_gap_with_spin_orbit_eV": 1.96, "sizes_of_the_largest_moments_within_atomic_spheres_μB": {"Ag": 0.45, "O": 0.14}}, "structure": {"cell": {"a": 5.664, "b": 10.002, "c": 10.751, "beta": 102.92}, "sites": [["Na", "4e", 0, 0.2331, 0.25], ["Na", "4e", 0, 0.5731, 0.25], ["Na", "8f", 0.2458, 0.4157, 0.4987], ["Ag", "4c", 0.25, 0.25, 0], ["Te", "4e", 0, 0.9075, 0.25], ["O", "8f", 0.0912, 0.2344, 0.6392], ["O", "8f", 0.1062, 0.0398, 0.1489], ["O", "8f", 0.1744, 0.3975, 0.1351]], "relaxed_in": "r²SCAN", "starting_structure": "a guess, made by putting other elements into another crystal's structure, and relaxing or resizing it with learned potentials"}, "ground_state": {"method": "r²SCAN", "program": "dft", "energy_above_hull_meV_per_atom": 0, "band_gap_eV": 0.74, "band_gap_with_spin_orbit_eV": 0.73, "magnetic_order": "ferromagnetic", "kind_of_order_is_decided_in_this_method": false}, "notes_on_the_results": {"notes": ["The valence top is in the majority spin, and the conduction bottom in the other.", "Spin–orbit coupling doesn't change the gap in r²SCAN on this structure, and so is taken not to change HSE06's.", "The remaining notes are on the crystal's structure and ground state.", "The magnetic order is undecided, since the lowest states are too close to rank with confidence.", "The gap depends on the order: in r²SCAN and on the same k-points, another state, with opposed spins and no net moment, has a gap that is 0.05 eV wider."]}, "run_times": {"this_property": ["HSE06 single point with band energies (24 atoms, 24 k-points, bands at 5 k-points, spin-polarised): 88 s on 16 vCPUs (Intel Xeon)."]}}